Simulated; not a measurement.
{"material": "P6₃/mmc BN(0001) on F-43m GaSb(110)", "family": "junctions of semiconductors and insulators", "design": {"substrate": "GaSb", "film": "BN", "fit": 1}, "method": "One abrupt interface between two stoichiometric slabs in vacuum, at 0 K, with the film strained to the substrate. Indices are on the axes of each space group's standard setting. Each crystal was relaxed beforehand in r²SCAN+rVV10 in VASP. The learned potential PET-MAD ranked its faces and endings, and with D3 chose the arrangement, and but for magnetic metals and some other magnets set the film's thinning and inner displacements and each slab's far face, which DFT holds as they are. r²SCAN+rVV10 in our DFT code (PAW, 480 eV, dipole correction) relaxed up to 6 Å on each side of the interface, and the same atoms of each slab alone, for up to three pairs of endings. The values are those of the pair with the highest work of separation less the cost of its two cuts, which is the potential's less what the bare slabs gain in DFT. Band edges are those of the unstrained bulk crystals in HSE06, plus any spin–orbit shift from r²SCAN in VASP, lined up by the atoms' potentials in each slab's middle, and followed to the interface along any field there.", "check_against_measurements": {"summary": "The valence offsets were compared with published measurements on 103 pairs, whatever face was measured, and the conduction offsets on 40, many of them derived from measured gaps. They were 0.91 and 0.93 eV off (root mean square). Half of the valence offsets were within 0.38 eV, but 19 missed by over 1 eV, and the worst by 3.9 eV. Sorted afterwards, those with a face that is said to be made neutral by a partly filled plane, or with a warning of a field, did no better than predicting no change, and those with a gap of over 6 eV were about 1.2 eV off. The work and the dipole are unchecked. About a fifth of the library was added after this comparison: most of its magnets, ordered alloys and semimetals, every crystal of over 24 atoms, and those with Pr, Nd or a noble gas.", "properties": {"valence offset": {"bar": "missed, with a mean error in a change of 0.92 eV, against a bar of 0.35 and 1.76 for predicting no change", "least_change_taken_as_resolved": "0.95 eV"}, "conduction offset": {"bar": "missed, with a mean error in a change of 0.70 eV, against a bar of 0.35 and 1.42 for predicting no change", "least_change_taken_as_resolved": "0.95 eV"}}}, "known_limit": "Our DFT code often warns that a k-mesh, which is shifted off Γ, lacks the crystal's symmetry. For 107 bulk crystals with that warning, the HSE06 gaps were within 0.1 eV of VASP's. Its effect on the slabs is untested.", "warnings": ["Nothing tests how far the two crystals would react in time, or whether this interface could be grown. Other faces, endings or oxygen contents can give very different values."], "substrate": {"formula": "GaSb", "space_group": "F-43m", "lattice_lengths_A": [6.11, 6.11, 6.11], "face": "(110)", "cells_in_the_ending": 1, "outer_planes_before_relaxing": "GaSb, GaSb at 2.2 Å", "on_the_relaxed_bare_face": "each element's outermost atom lies at a depth of 0.0 Å for Sb and 0.8 Å for Ga", "hse06_gap_eV": 0.61, "r2scan_rvv10_gap_without_spin_orbit_coupling_eV": 0.49, "spin_orbit_coupling_included": true, "bare_ionisation_energy_eV": 4.57, "bare_electron_affinity_eV": 3.95}, "film": {"formula": "BN", "space_group": "P6_3/mmc", "lattice_lengths_A": [2.502, 2.502, 6.471], "face": "(0001)", "cells_in_the_ending": 1, "outer_planes_before_relaxing": "BN, BN at 3.2 Å", "on_the_relaxed_bare_face": "each element's outermost atom lies at a depth of 0.0 Å for N and 0.0 Å for B", "note": "The lattice lengths are the unstrained crystal's, and the bare levels the strained film's.", "hse06_gap_eV": 5.52, "r2scan_rvv10_gap_without_spin_orbit_coupling_eV": 4.72, "spin_orbit_coupling_included": false, "bare_ionisation_energy_eV": 6.48, "bare_electron_affinity_eV": 0.96}, "fit": "10 cells of BN(0001) on 2 of GaSb(110), with [1-100] along [1-10], in 52.8 Å² and 164 atoms; the film is strained by −0.3% and −2.3% in the plane and −0.6% along its normal", "values": {"valence_offset_eV": -2.12, "conduction_offset_eV": 2.78, "work_of_separation_J_per_m2": 0.23, "shortest_distance_across_A": 3.55, "interface_dipole_eV": -0.21, "alignment": "straddling (type I), with the lower conduction edge in GaSb and the higher valence edge in GaSb"}, "standard_errors": {}, "definitions": {"valence_offset_eV": "The film's valence edge less the substrate's.", "conduction_offset_eV": "The film's conduction edge less the substrate's.", "work_of_separation_J_per_m2": "The energy to part the interface into two relaxed slabs, with the film still strained.", "shortest_distance_across_A": "The shortest distance between an atom of the substrate and one of the film.", "interface_dipole_eV": "How far joining raises the film's levels against the substrate's, from where a common vacuum level puts them."}, "search": ["the learned potential PET-MAD, with D3's dispersion, relaxed 32 placings, and has a work of separation of 0.21 J/m² for this one", "GaSb ends, before relaxing and in one cell of its face, in GaSb, GaSb at 2.2 Å", "BN ends, before relaxing and in one cell of its face, in BN, BN at 3.2 Å"], "other_endings": [], "bonding": "shortest distance across 3.55 Å (N–Sb, the film's atom first); contacts within 1.17 times their covalent radii and 0.7 Å of both atoms' shortest: none", "structure": {"cell_A": [[4.32, 0.0, 0.0], [0.0, 12.219, 0.0], [0.0, 0.0, 56.0]], "symbols": "Ga Sb Ga Sb Ga Sb Ga Sb Ga Sb Ga Sb Ga Sb Ga Sb Ga Sb Ga Sb Ga Sb Ga Sb Ga Sb Ga Sb Ga Sb Ga Sb Ga Sb Ga Sb Ga Sb Ga Sb Ga Sb Ga Sb B N B N B N B N B N B N B N B N B N B N B N B N B N B N B N B N B N B N B N B N B N B N B N B N B N B N B N B N B N B N B N B N B N B N B N B N B N B N B N B N B N B N B N B N B N B N B N B N B N B N B N B N B N B N B N B N B N B N B N B N", "substrate_atoms": 44, "positions_from_the_learned_potential_A": [[4.31, 0.46, 7.71], [2.15, 1.74, 6.93], [2.16, 3.03, 9.27], [0.0, 4.57, 9.39], [0.0, 0.01, 11.54], [2.16, 1.55, 11.5], [2.16, 3.05, 13.68], [0.0, 4.58, 13.68], [0.0, 0.0, 15.84], [2.16, 1.53, 15.84], [2.16, 3.05, 18.0], [0.0, 4.58, 18.0], [0.0, 0.0, 20.16], [2.16, 1.53, 20.16], [2.16, 3.05, 22.32], [0.0, 4.58, 22.32], [4.32, 0.01, 24.47], [2.16, 1.54, 24.5], [2.15, 3.01, 26.73], [4.31, 4.55, 26.61], [4.3, 0.43, 28.33], [2.15, 1.71, 29.06], [4.31, 6.57, 7.71], [2.15, 7.85, 6.93], [2.16, 9.14, 9.27], [0.0, 10.68, 9.39], [0.0, 6.12, 11.54], [2.16, 7.66, 11.5], [2.16, 9.16, 13.68], [0.0, 10.69, 13.68], [0.0, 6.11, 15.84], [2.16, 7.64, 15.84], [2.16, 9.16, 18.0], [0.0, 10.69, 18.0], [0.0, 6.11, 20.16], [2.16, 7.64, 20.16], [2.16, 9.16, 22.32], [0.0, 10.69, 22.32], [4.32, 6.12, 24.47], [2.16, 7.65, 24.5], [2.15, 9.12, 26.74], [4.31, 10.66, 26.62], [4.31, 6.53, 28.31], [2.15, 7.81, 29.07], [4.23, 4.22, 49.07], [3.5, 5.44, 49.07], [3.51, 5.43, 45.75], [4.23, 4.2, 45.75], [4.23, 4.22, 42.44], [3.5, 5.44, 42.44], [3.5, 5.44, 39.23], [4.23, 4.22, 39.22], [4.23, 4.22, 36.05], [3.5, 5.44, 36.07], [3.51, 5.42, 32.77], [4.24, 4.19, 32.77], [4.23, 6.66, 49.07], [3.5, 7.88, 49.07], [3.51, 7.87, 45.75], [4.23, 6.65, 45.75], [4.23, 6.66, 42.44], [3.5, 7.89, 42.44], [3.5, 7.89, 39.23], [4.23, 6.66, 39.22], [4.23, 6.67, 36.02], [3.5, 7.89, 35.93], [3.51, 7.87, 32.57], [4.24, 6.65, 32.71], [2.07, 5.44, 49.07], [1.34, 6.66, 49.07], [1.35, 6.65, 45.75], [2.07, 5.43, 45.75], [2.07, 5.44, 42.44], [1.34, 6.66, 42.44], [1.34, 6.66, 39.23], [2.07, 5.44, 39.22], [2.07, 5.44, 36.06], [1.34, 6.67, 36.02], [1.35, 6.65, 32.71], [2.08, 5.42, 32.78], [4.23, 9.1, 49.07], [3.5, 10.33, 49.07], [3.51, 10.31, 45.75], [4.23, 9.09, 45.75], [4.23, 9.11, 42.44], [3.5, 10.33, 42.44], [3.5, 10.33, 39.23], [4.23, 9.11, 39.22], [4.23, 9.11, 35.84], [3.5, 10.33, 35.75], [3.51, 10.3, 32.27], [4.24, 9.08, 32.39], [2.07, 7.88, 49.07], [1.34, 9.1, 49.07], [1.35, 9.09, 45.75], [2.07, 7.87, 45.75], [2.07, 7.89, 42.44], [1.34, 9.11, 42.44], [1.34, 9.11, 39.23], [2.07, 7.89, 39.22], [2.07, 7.89, 35.93], [1.34, 9.11, 35.83], [1.35, 9.08, 32.4], [2.08, 7.87, 32.6], [4.23, 11.55, 49.07], [3.5, 0.55, 49.07], [3.51, 0.54, 45.75], [4.23, 11.54, 45.75], [4.23, 11.55, 42.44], [3.5, 0.55, 42.44], [3.5, 0.55, 39.23], [4.23, 11.55, 39.22], [4.23, 11.55, 35.75], [3.5, 0.56, 35.8], [3.51, 0.54, 32.36], [4.24, 11.53, 32.23], [2.07, 10.33, 49.07], [1.34, 11.55, 49.07], [1.35, 11.54, 45.75], [2.07, 10.31, 45.75], [2.07, 10.33, 42.44], [1.34, 11.55, 42.44], [1.34, 11.55, 39.23], [2.07, 10.33, 39.22], [2.07, 10.33, 35.77], [1.34, 11.55, 35.74], [1.35, 11.53, 32.26], [2.08, 10.3, 32.26], [4.23, 1.77, 49.07], [3.5, 2.99, 49.07], [3.51, 2.98, 45.75], [4.23, 1.76, 45.75], [4.23, 1.78, 42.44], [3.5, 3.0, 42.44], [3.5, 3.0, 39.23], [4.23, 1.78, 39.22], [4.23, 1.78, 35.9], [3.5, 3.0, 36.0], [3.51, 2.97, 32.67], [4.24, 1.75, 32.52], [2.07, 0.55, 49.07], [1.34, 1.77, 49.07], [1.35, 1.76, 45.75], [2.07, 0.54, 45.75], [2.07, 0.55, 42.44], [1.34, 1.78, 42.44], [1.34, 1.78, 39.23], [2.07, 0.55, 39.22], [2.07, 0.56, 35.81], [1.34, 1.78, 35.9], [1.35, 1.75, 32.52], [2.08, 0.53, 32.37], [2.07, 2.99, 49.07], [1.34, 4.22, 49.07], [1.35, 4.2, 45.75], [2.07, 2.98, 45.75], [2.07, 3.0, 42.44], [1.34, 4.22, 42.44], [1.34, 4.22, 39.23], [2.07, 3.0, 39.22], [2.07, 3.0, 35.99], [1.34, 4.22, 36.06], [1.35, 4.19, 32.75], [2.08, 2.97, 32.69]], "relaxed_positions_A": [[4.31, 0.46, 7.71], [2.15, 1.74, 6.93], [2.16, 3.03, 9.27], [0.0, 4.57, 9.39], [0.0, 0.01, 11.54], [2.16, 1.55, 11.5], [2.16, 3.05, 13.68], [0.0, 4.58, 13.68], [0.0, 0.0, 15.84], [2.16, 1.53, 15.84], [2.16, 3.05, 18.0], [0.0, 4.58, 18.0], [0.0, 0.0, 20.16], [2.16, 1.53, 20.16], [2.16, 3.05, 22.32], [0.0, 4.58, 22.32], [4.32, -0.0, 24.48], [2.16, 1.53, 24.49], [2.16, 3.01, 26.71], [4.32, 4.55, 26.62], [4.31, 0.44, 28.33], [2.15, 1.75, 29.06], [4.31, 6.57, 7.71], [2.15, 7.85, 6.93], [2.16, 9.14, 9.27], [0.0, 10.68, 9.39], [0.0, 6.12, 11.54], [2.16, 7.66, 11.5], [2.16, 9.16, 13.68], [0.0, 10.69, 13.68], [0.0, 6.11, 15.84], [2.16, 7.64, 15.84], [2.16, 9.16, 18.0], [0.0, 10.69, 18.0], [0.0, 6.11, 20.16], [2.16, 7.64, 20.16], [2.16, 9.16, 22.32], [0.0, 10.69, 22.32], [4.32, 6.11, 24.47], [2.16, 7.65, 24.5], [2.16, 9.12, 26.73], [4.32, 10.66, 26.63], [4.32, 6.54, 28.31], [2.16, 7.83, 29.06], [4.24, 4.22, 49.02], [3.51, 5.44, 49.02], [3.52, 5.43, 45.7], [4.25, 4.2, 45.7], [4.24, 4.22, 42.39], [3.51, 5.44, 42.39], [3.52, 5.44, 39.18], [4.24, 4.22, 39.18], [4.22, 4.22, 36.03], [3.49, 5.44, 36.04], [3.52, 5.43, 32.79], [4.25, 4.2, 32.79], [4.24, 6.66, 49.02], [3.51, 7.88, 49.02], [3.52, 7.87, 45.7], [4.25, 6.65, 45.7], [4.24, 6.66, 42.39], [3.51, 7.88, 42.39], [3.52, 7.89, 39.18], [4.24, 6.66, 39.18], [4.22, 6.67, 35.99], [3.49, 7.89, 35.92], [3.52, 7.87, 32.6], [4.24, 6.65, 32.73], [2.08, 5.44, 49.02], [1.35, 6.66, 49.02], [1.36, 6.65, 45.7], [2.09, 5.43, 45.7], [2.08, 5.44, 42.39], [1.35, 6.66, 42.39], [1.36, 6.66, 39.18], [2.08, 5.44, 39.18], [2.06, 5.44, 36.04], [1.33, 6.67, 36.0], [1.36, 6.65, 32.74], [2.08, 5.43, 32.8], [4.24, 9.1, 49.02], [3.51, 10.32, 49.02], [3.52, 10.31, 45.7], [4.25, 9.09, 45.7], [4.24, 9.11, 42.39], [3.51, 10.33, 42.39], [3.52, 10.33, 39.18], [4.24, 9.11, 39.18], [4.22, 9.11, 35.83], [3.49, 10.33, 35.75], [3.52, 10.31, 32.3], [4.24, 9.09, 32.42], [2.08, 7.88, 49.02], [1.35, 9.1, 49.02], [1.36, 9.09, 45.7], [2.09, 7.87, 45.7], [2.08, 7.89, 42.39], [1.35, 9.11, 42.39], [1.36, 9.11, 39.18], [2.08, 7.89, 39.18], [2.06, 7.89, 35.92], [1.33, 9.11, 35.82], [1.36, 9.09, 32.43], [2.09, 7.88, 32.64], [4.24, 11.55, 49.02], [3.51, 0.55, 49.02], [3.52, 0.54, 45.7], [4.25, 11.54, 45.7], [4.24, 11.55, 42.39], [3.51, 0.55, 42.39], [3.52, 0.55, 39.18], [4.24, 11.55, 39.18], [4.22, 11.55, 35.75], [3.49, 0.56, 35.8], [3.52, 0.54, 32.39], [4.24, 11.54, 32.24], [2.08, 10.32, 49.02], [1.35, 11.55, 49.02], [1.36, 11.54, 45.7], [2.09, 10.31, 45.7], [2.08, 10.33, 42.39], [1.35, 11.55, 42.39], [1.36, 11.55, 39.18], [2.08, 10.33, 39.18], [2.06, 10.33, 35.76], [1.33, 11.55, 35.74], [1.36, 11.54, 32.29], [2.08, 10.31, 32.28], [4.24, 1.77, 49.02], [3.51, 2.99, 49.02], [3.52, 2.98, 45.7], [4.25, 1.76, 45.7], [4.24, 1.78, 42.39], [3.51, 3.0, 42.39], [3.52, 3.0, 39.18], [4.24, 1.78, 39.18], [4.22, 1.78, 35.89], [3.49, 3.0, 35.98], [3.52, 2.98, 32.69], [4.24, 1.76, 32.55], [2.08, 0.55, 49.02], [1.35, 1.77, 49.02], [1.36, 1.76, 45.7], [2.09, 0.54, 45.7], [2.08, 0.55, 42.39], [1.35, 1.78, 42.39], [1.36, 1.78, 39.18], [2.08, 0.55, 39.18], [2.06, 0.56, 35.8], [1.33, 1.78, 35.9], [1.36, 1.76, 32.56], [2.08, 0.54, 32.4], [2.08, 2.99, 49.02], [1.35, 4.22, 49.02], [1.36, 4.2, 45.7], [2.09, 2.98, 45.7], [2.08, 3.0, 42.39], [1.35, 4.22, 42.39], [1.36, 4.22, 39.18], [2.08, 3.0, 39.18], [2.06, 3.0, 35.98], [1.33, 4.22, 36.04], [1.36, 4.2, 32.79], [2.09, 2.98, 32.72]], "largest_force_eV_per_A": 0.069}, "run_times": ["structure search with the learned potential PET-MAD and D3 (164 atoms): 817 s on 16 vCPUs (AMD EPYC).", "r²SCAN+rVV10 potentials and edges of a bulk crystal in our DFT code, 2 runs (2 to 4 atoms): 3 to 4 s each on 16 vCPUs (AMD EPYC).", "HSE06 band edges of a bulk crystal in our DFT code, 2 runs (2 to 4 atoms): 4 to 8 s each on 16 vCPUs (AMD EPYC).", "r²SCAN+rVV10 relaxation of a slab in our DFT code, 3 runs (44 to 164 atoms): 38 to 190 s each on 16 vCPUs (AMD EPYC).", "r²SCAN+rVV10 single point of a slab in our DFT code, 3 runs (44 to 164 atoms): 56 to 139 s each on 16 vCPUs (AMD EPYC, Intel Xeon)."]}